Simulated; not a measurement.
{"formula": "Ca2AuGe2Si", "space_group": "Fmmm", "property": "orbital make-up of the electronic states", "method": {"name": "r²SCAN, with Löwdin's projections of the states", "program": "our DFT code", "known_error": "In our tests on 61 crystals, our DFT code and VASP agreed within 0.05 eV on a centre and 1 point on a share nine times in ten, but another choice of orbitals often changes a share by 10 to 60% of itself, and typically moves a centre by 0.1 eV, or by 0.3 for an early metal's d and 0.7 for a metal's p."}, "notes": ["Our DFT code projects the states on free atoms' orbitals, made orthogonal by Löwdin's method, and our own script averages over energy, so counts and shares are approximate.", "A shell's centre is the mean energy of the middle 80% of its filled states, over all its element's atoms, and its marks are the means around their 10% and 90% points. Its count includes its share of the bonds, so a formally empty shell has one too.", "Energies are from the Fermi level, and states are counted down to −12 eV, or −17 for Ge 4s, Ge 4p and Si 3p. A shell may have gaps between its marks, so its centre is a mean and needn't be a level. Weight in a distant band can pull a mark far out, and the centre too.", "Densities of states are of both spins, and are converged to about 5%, except beside narrow peaks and in dips. Those at the Fermi level are averaged over about 0.1 eV, so beside a steep edge they take in its tail.", "The rest of the states lies in shells that aren't named, such as most elements' outer s, or in no orbital, as between the atoms. Most metals' empty p shells aren't projected on, so their neighbours' counts and shares take in part of that weight.", "The empty d shell of Ca is projected on for the shares, and not for the counts.", "The d shell of Ca is wide enough to take in part of the neighbours' states, so its weight at the Fermi level can be too high.", "These states are calculated without spin–orbit coupling, which would split Au 5d."], "values": {"filled_shells": {"Au 5d": {"electrons_per_atom": 9.7, "centre_eV": -5.6, "lower_mark_eV": -6.8, "upper_mark_eV": -4.3}, "Ge 4s": {"electrons_per_atom": 1.4, "centre_eV": -9.33, "lower_mark_eV": -11.6, "upper_mark_eV": -3.7}, "Ge 4p": {"electrons_per_atom": 3.5, "centre_eV": -3.3, "lower_mark_eV": -7.5, "upper_mark_eV": -0.9}, "Si 3p": {"electrons_per_atom": 3.4, "centre_eV": -3.41, "lower_mark_eV": -7.9, "upper_mark_eV": -0.8}}, "states_at_the_fermi_level_per_eV_per_atom": 0.14, "mean_states_per_eV_per_atom_in_ranges_from_the_fermi_level": {"−1.5 to 0 eV": 0.31, "−0.3 to 0 eV": 0.21, "0 to 0.3 eV": 0.14, "0 to 1.5 eV": 0.33}, "shares_at_the_fermi_level_percent": {"Ca 3d": 38, "Ge 4p": 31, "Si 3p": 15, "Au 5d": 3, "the rest": 12}, "states_at_the_fermi_level_per_eV_per_atom_of_its_element": {"Ca 3d": 0.16, "Au 5d": 0.028, "Ge 4s": 0.002, "Ge 4p": 0.13, "Si 3p": 0.13}}, "structure": {"cell": {"a": 8.373, "b": 8.709, "c": 14.559}, "sites": [["Ca", "8f", 0.25, 0.25, 0.25], ["Ca", "8h", 0, 0.2508, 0], ["Au", "8i", 0, 0, 0.3285], ["Ge", "16n", 0.2549, 0, 0.4166], ["Si", "8i", 0, 0, 0.1649]], "relaxed_in": "r²SCAN", "starting_structure": "a guess, made by putting other elements into a known structure and scaling its cell"}, "ground_state": {"method": "r²SCAN", "program": "our DFT code", "energy_above_hull_meV_per_atom": 5, "magnetic_order": "none"}, "notes_on_the_results": {"notes": ["Within 1.5 eV of the Fermi level the density of states, per eV and atom and averaged over about 0.1 eV, is highest (0.53) at +1.40 eV. Within 1.5 eV of the Fermi level it is lowest (0.12) at +0.10 eV."]}, "run_times": {"this_property": ["Our DFT code, r²SCAN single point with density of states, 2 runs (12 atoms, 7×7×7 k-mesh, 12×12×12 k-mesh for the density of states): 39 to 42 s each on 16 vCPUs (AMD EPYC).", "Of these, the runs added for the analysis of the shells (methods run: r²SCAN) used 10 vCPU-minutes.", "Of these, the runs added for the analysis of the Fermi level (methods run: r²SCAN) used 11 vCPU-minutes.", "A calculation may also rest on runs that weren't added for it."]}}